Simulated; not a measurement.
{"material": "P4₂/mnm IrO₂(101) on P-1 HfZrO₄(110) [baddeleyite (110)]", "family": "metals on semiconductors and insulators", "design": {"substrate": "HfZrO4", "film": "IrO2", "fit": 1}, "method": "One abrupt interface between two stoichiometric slabs in vacuum, at 0 K, with the film strained to the substrate. Indices are on the axes of each space group's standard setting. Each crystal was relaxed beforehand in r²SCAN+rVV10 in VASP. The learned potential PET-MAD ranked its faces and endings, and with D3 chose the arrangement, and but for magnetic metals and some other magnets set the film's thinning and inner displacements and each slab's far face, which DFT holds as they are. r²SCAN+rVV10 in our DFT code (PAW, 480 eV, dipole correction) relaxed up to 6 Å on each side of the interface, and the same atoms of each slab alone, for up to three pairs of endings. The values are those of the pair with the highest work of separation less the cost of its two cuts, which is the potential's less what the bare slabs gain in DFT. Band edges are those of the unstrained bulk crystals in HSE06, plus any spin–orbit shift from r²SCAN in VASP, lined up by the atoms' potentials in each slab's middle, and followed to the interface along any field there.", "check_against_measurements": {"summary": "The barriers were compared with published measurements on 249 pairs, whatever face was measured and with a pair's two barriers related by its measured gap, and were 0.45 eV off for electrons and 0.53 for holes (root mean square), with the largest misses on wide gaps. Their differences between two substrates under one metal beat predicting none, though for electrons only narrowly without the gaps of over 5 eV, but those between two metals on one substrate didn't: they were 0.44 eV off against 0.38, though 70% of those measured at 0.2 eV or more had the right sign. The works were compared with those of 62 pairs, mostly from liquid drops on ceramics or glass and then raised by 28% (the median by which the solid metals' calculated surface energies exceed their liquids' measured surface tensions), and were 0.76 J/m² too high on average, most of all on nitrides, SiC and diamond, and their differences were worse than predicting none (1.04 against 0.54 J/m²). The dipole is unchecked. Where two metals' barriers were calculated to differ by 0.65 eV or more, the measured difference was typically a third of that, so a ranking of metals is the calculation's, and may not hold in real contacts. The 25 electron barriers that were calculated at 0.6 eV or less, with 1.5 eV or more for holes, were 0.5 eV too low on average. About a fifth of the library was added after this comparison: most of its magnets, ordered alloys and semimetals, every crystal of over 24 atoms, and those with Pr, Nd or a noble gas. Eleven electron barriers with those metals, seven of them Cr's, were then 0.77 eV off, or 0.43 without Cr on BN, which was 2.2 eV too low. Three more were stopped unfinished.", "properties": {"electron barrier": {"bar": "missed, with an error in a change of substrate of 0.63 eV, against a bar of 0.40 and 1.31 for predicting no change", "least_change_taken_as_resolved": "0.65 eV"}, "hole barrier": {"bar": "missed, with an error in a change of substrate of 0.80 eV, against a bar of 0.40 and 1.71 for predicting no change", "least_change_taken_as_resolved": "0.8 eV"}}, "failed": {"a barrier's change between two metals on one substrate": "an error of 0.44 eV, against a bar of 0.40 and 0.38 for predicting no change", "work of separation": "an error in a change of 1.04 J/m², against a bar of 0.45 and 0.54 for predicting no change"}}, "known_limit": "Against measurements of liquid metals on crystals with a gap, this method's works of separation did worse than predicting no change. They are those of ideal, clean faces, and can be many times the measured ones, above all on diamond, SiC and nitrides.", "warnings": ["HfZrO₄ is a small ordered cell, which stands for a crystal whose mixed atoms are usually disordered. Its gap and band edges may differ from a random one's by a few tenths of an eV.", "Nothing tests how far the two crystals would react in time, or whether this interface could be grown. Other faces, endings or oxygen contents can give very different values."], "substrate": {"formula": "HfZrO4", "space_group": "P-1", "lattice_lengths_A": [5.118, 5.194, 5.295], "face": "(110)", "cells_in_the_ending": 1, "outer_planes_before_relaxing": "ZrO₃, Hf at 0.5 Å, O at 0.8 Å, O at 1.5 Å", "on_the_relaxed_bare_face": "each element's outermost atom lies at a depth of 0.0 Å for O, 0.4 Å for Zr and 0.5 Å for Hf", "hse06_gap_eV": 5.37, "r2scan_rvv10_gap_without_spin_orbit_coupling_eV": 4.29, "spin_orbit_coupling_included": true, "bare_ionisation_energy_eV": 6.95, "bare_electron_affinity_eV": 1.58}, "film": {"formula": "IrO2", "space_group": "P4_2/mnm", "lattice_lengths_A": [4.47, 4.47, 3.159], "face": "(101)", "cells_in_the_ending": 1, "outer_planes_before_relaxing": "O₂, Ir₂ at 0.8 Å, O₂ at 1.6 Å, O₂ at 2.6 Å", "on_the_relaxed_bare_face": "each element's outermost atom lies at a depth of 0.0 Å for O and 0.7 Å for Ir", "note": "The lattice lengths are the unstrained crystal's, and the bare levels the strained film's.", "bare_work_function_eV": 5.38}, "fit": "3 cells of IrO₂(101) on 2 of HfZrO₄(110), with [11-1] along [1-10], in 76.6 Å² and 210 atoms; the film is strained by +3.7% and +0.6% in the plane and −1.6% along its normal", "values": {"electron_barrier_eV": 2.72, "hole_barrier_eV": 2.64, "work_of_separation_J_per_m2": 1.61, "shortest_distance_across_A": 2.01, "interface_dipole_eV": 1.08}, "standard_errors": {}, "definitions": {"electron_barrier_eV": "The substrate's conduction edge less the Fermi level.", "hole_barrier_eV": "The Fermi level less the substrate's valence edge.", "work_of_separation_J_per_m2": "The energy to part the interface into two relaxed slabs, with the film still strained.", "shortest_distance_across_A": "The shortest distance between an atom of the substrate and one of the film.", "interface_dipole_eV": "How far joining raises the film's levels against the substrate's, from where a common vacuum level puts them."}, "search": ["the learned potential PET-MAD, with D3's dispersion, relaxed 32 placings, and has a work of separation of 1.61 J/m² for this one", "HfZrO₄ ends, before relaxing and in one cell of its face, in ZrO₃, Hf at 0.5 Å, O at 0.8 Å, O at 1.5 Å", "IrO₂ ends, before relaxing and in one cell of its face, in O₂, Ir₂ at 0.8 Å, O₂ at 1.6 Å, O₂ at 2.6 Å", "HfZrO₄'s indices are on its ordered cell's axes, and its (110) is the (110) face of its parent baddeleyite"], "other_endings": [], "bonding": "shortest distance across 2.01 Å (O–Hf, the film's atom first); contacts within 1.17 times their covalent radii and 0.7 Å of both atoms' shortest: O–Hf 2.6 per nm² at 2.01–2.07 Å, Ir–O 6.5 per nm² at 2.08–2.27 Å, O–Zr 2.6 per nm² at 2.22–2.26 Å", "structure": {"cell_A": [[0.821, 7.237, 0.0], [-10.589, 0.0, 0.0], [0.0, 0.0, 43.2]], "symbols": "O O O Zr Hf O O Hf Zr O O O O O O Zr Hf O O Hf Zr O O O O O O Zr Hf O O Hf Zr O O O O O O Zr Hf O O Hf Zr O O O O O O Zr Hf O O Hf Zr O O O O O O Zr Hf O O Hf Zr O O O O O O Zr Hf O O Hf Zr O O O O O O Zr Hf O O Hf Zr O O O O O O Zr Hf O O Hf Zr O O O O O O Zr Hf O O Hf Zr O O O O O Ir Ir O O O O Ir Ir O O O O Ir Ir O O O O Ir Ir O O O O Ir Ir O O O O Ir Ir O O O O Ir Ir O O O O Ir Ir O O O O Ir Ir O O O O Ir Ir O O O O Ir Ir O O O O Ir Ir O O O O Ir Ir O O O O Ir Ir O O O O Ir Ir O O", "substrate_atoms": 120, "positions_from_the_learned_potential_A": [[-2.73, 4.17, 6.77], [-0.22, 4.26, 6.82], [-3.02, 7.14, 6.9], [-1.39, 2.58, 7.13], [-1.48, 5.89, 7.28], [-1.25, 0.48, 7.1], [-5.01, 2.27, 8.26], [-4.04, 4.07, 8.4], [-4.87, 0.23, 8.53], [-2.39, 2.7, 8.79], [-0.02, 5.78, 8.86], [-2.64, 5.69, 8.97], [-3.68, 0.66, 10.33], [-1.04, 0.75, 10.4], [-4.04, 3.63, 10.48], [-1.41, 6.22, 10.64], [-2.33, 2.38, 10.83], [-1.41, 4.19, 11.07], [0.34, 5.94, 11.79], [-4.9, 0.52, 12.1], [0.33, 3.95, 12.29], [-2.32, 6.56, 12.41], [-0.9, 2.16, 12.51], [-3.54, 2.22, 12.56], [-3.68, 4.41, 13.96], [-1.04, 4.47, 14.01], [-4.91, 0.07, 14.11], [-2.26, 2.68, 14.23], [-2.33, 6.11, 14.41], [-2.27, 0.68, 14.72], [-0.5, 2.43, 15.42], [0.39, 4.24, 15.73], [-0.5, 0.43, 15.92], [-3.16, 3.04, 16.04], [-0.91, 5.88, 16.13], [-3.56, 5.94, 16.18], [-4.52, 0.89, 17.59], [-1.87, 0.95, 17.63], [0.38, 3.79, 17.73], [-2.28, 6.4, 17.85], [-3.17, 2.59, 18.04], [-2.29, 4.4, 18.35], [-0.47, 6.15, 18.97], [-0.47, 0.76, 19.32], [-0.53, 4.16, 19.51], [-3.08, 6.88, 19.74], [-1.77, 2.38, 19.74], [-4.39, 2.48, 19.85], [-4.52, 4.68, 21.24], [-1.87, 4.76, 21.11], [-0.51, 0.3, 21.29], [-3.06, 3.04, 21.55], [-3.14, 6.44, 21.69], [-3.2, 1.14, 22.16], [-1.16, 2.74, 22.46], [-0.48, 4.65, 22.83], [-1.25, 0.81, 23.12], [-3.52, 4.02, 23.46], [-1.56, 6.31, 22.98], [-4.89, 6.21, 23.85], [-8.02, 4.17, 6.77], [-5.51, 4.26, 6.82], [-8.31, 7.14, 6.9], [-6.69, 2.58, 7.13], [-6.78, 5.89, 7.28], [-6.55, 0.48, 7.1], [-10.31, 2.27, 8.26], [-9.34, 4.07, 8.4], [-10.16, 0.23, 8.53], [-7.68, 2.7, 8.79], [-5.31, 5.78, 8.86], [-7.94, 5.69, 8.97], [-8.98, 0.66, 10.33], [-6.34, 0.75, 10.4], [-9.34, 3.63, 10.48], [-6.7, 6.22, 10.64], [-7.63, 2.38, 10.83], [-6.7, 4.19, 11.07], [-4.96, 5.94, 11.79], [-10.19, 0.52, 12.1], [-4.96, 3.95, 12.29], [-7.62, 6.56, 12.41], [-6.19, 2.16, 12.51], [-8.84, 2.22, 12.56], [-8.98, 4.41, 13.96], [-6.33, 4.47, 14.01], [-10.2, 0.07, 14.11], [-7.56, 2.68, 14.23], [-7.63, 6.11, 14.41], [-7.57, 0.68, 14.72], [-5.79, 2.43, 15.42], [-4.91, 4.24, 15.73], [-5.8, 0.43, 15.92], [-8.45, 3.04, 16.04], [-6.21, 5.88, 16.13], [-8.85, 5.94, 16.18], [-9.81, 0.89, 17.59], [-7.16, 0.95, 17.63], [-4.92, 3.79, 17.73], [-7.57, 6.4, 17.85], [-8.46, 2.59, 18.04], [-7.58, 4.4, 18.35], [-5.79, 6.15, 19.08], [-5.75, 0.73, 19.4], [-5.81, 4.11, 19.55], [-8.43, 6.82, 19.66], [-7.07, 2.28, 19.75], [-9.71, 2.47, 19.83], [-9.79, 4.68, 21.15], [-7.12, 4.29, 21.23], [-5.76, 0.29, 21.47], [-8.54, 2.91, 21.58], [-8.55, 6.33, 21.61], [-8.56, 0.98, 22.08], [-6.59, 2.51, 23.24], [-5.73, 4.45, 22.96], [-6.89, 0.5, 23.22], [-9.26, 3.6, 23.41], [-7.03, 5.96, 22.79], [-9.7, 6.38, 23.48], [-8.31, 3.53, 36.41], [-7.18, 0.89, 36.43], [-8.67, 1.79, 35.65], [-5.49, 0.44, 35.65], [-5.49, 2.42, 34.92], [-6.61, 5.07, 34.9], [-6.25, 0.3, 33.88], [-8.18, 2.42, 33.88], [-5.99, 5.77, 33.13], [-6.37, 2.17, 33.14], [-6.51, 4.04, 32.36], [-4.6, 1.89, 32.35], [-7.27, 1.9, 31.36], [-5.34, 6.47, 31.36], [-7.78, 0.15, 30.58], [-7.37, 3.76, 30.58], [-4.53, 0.82, 29.86], [-5.58, 3.51, 29.82], [-8.19, 3.48, 28.78], [-7.16, 0.8, 28.8], [-8.75, 1.75, 27.99], [-5.35, 0.59, 28.07], [-5.53, 2.45, 27.31], [-6.54, 5.24, 27.35], [-6.09, 0.39, 26.28], [-8.12, 2.4, 26.16], [-9.75, 3.24, 25.4], [-6.23, 2.29, 25.45], [-6.43, 4.18, 24.9], [-4.49, 1.77, 24.7], [-4.51, 5.94, 36.41], [-3.38, 3.31, 36.43], [-4.86, 4.2, 35.65], [-1.68, 2.86, 35.65], [-1.69, 4.84, 34.92], [-3.63, 0.25, 34.9], [-2.45, 2.71, 33.88], [-4.38, 4.84, 33.88], [-3.01, 0.95, 33.13], [-2.57, 4.59, 33.14], [-2.71, 6.45, 32.36], [-0.79, 4.31, 32.35], [-3.47, 4.31, 31.36], [-2.36, 1.65, 31.36], [-3.97, 2.56, 30.58], [-3.57, 6.18, 30.58], [-0.71, 3.22, 29.78], [-1.78, 5.9, 29.81], [-4.4, 5.93, 28.81], [-3.36, 3.2, 28.8], [-4.96, 4.19, 28.07], [-1.57, 2.92, 27.99], [-1.76, 4.79, 27.24], [-3.51, 0.36, 27.42], [-2.46, 2.63, 26.17], [-4.35, 4.82, 26.31], [-5.86, 5.89, 25.64], [-2.62, 4.52, 25.46], [-2.76, 6.38, 24.99], [-0.81, 4.2, 24.77], [-1.53, 1.12, 36.41], [0.42, 5.72, 36.43], [-1.06, 6.62, 35.65], [-8.47, 5.27, 35.65], [-9.29, 0.01, 34.92], [0.18, 2.66, 34.9], [-9.24, 5.12, 33.88], [-1.4, 0.01, 33.88], [-9.8, 3.36, 33.13], [-9.35, 7.0, 33.14], [-10.31, 1.62, 32.36], [-7.58, 6.72, 32.35], [0.34, 6.72, 31.36], [-9.14, 4.06, 31.36], [-0.17, 4.97, 30.58], [-0.58, 1.35, 30.58], [-7.52, 5.64, 29.81], [-9.38, 1.09, 29.79], [-1.39, 1.05, 28.79], [0.43, 5.56, 28.77], [-1.13, 6.54, 28.03], [-8.37, 5.35, 28.02], [-8.58, 7.24, 27.28], [0.25, 2.7, 27.21], [-9.12, 5.02, 26.16], [-0.53, 7.13, 26.21], [-3.08, 0.86, 25.49], [-9.25, 6.91, 25.45], [-10.38, 1.5, 24.67], [-7.37, 6.98, 24.94]], "relaxed_positions_A": [[-2.73, 4.17, 6.77], [-0.22, 4.26, 6.82], [-3.02, 7.14, 6.9], [-1.39, 2.58, 7.13], [-1.48, 5.89, 7.28], [-1.25, 0.48, 7.1], [-5.01, 2.27, 8.26], [-4.04, 4.07, 8.4], [-4.87, 0.23, 8.53], [-2.39, 2.7, 8.79], [-0.02, 5.78, 8.86], [-2.64, 5.69, 8.97], [-3.68, 0.66, 10.33], [-1.04, 0.75, 10.4], [-4.04, 3.63, 10.48], [-1.41, 6.22, 10.64], [-2.33, 2.38, 10.83], [-1.41, 4.19, 11.07], [0.34, 5.94, 11.79], [-4.9, 0.52, 12.1], [0.33, 3.95, 12.29], [-2.32, 6.56, 12.41], [-0.9, 2.16, 12.51], [-3.54, 2.22, 12.56], [-3.68, 4.41, 13.96], [-1.04, 4.47, 14.01], [-4.91, 0.07, 14.11], [-2.26, 2.68, 14.23], [-2.33, 6.11, 14.41], [-2.27, 0.68, 14.72], [-0.5, 2.43, 15.42], [0.39, 4.24, 15.73], [-0.5, 0.43, 15.92], [-3.16, 3.04, 16.04], [-0.91, 5.88, 16.13], [-3.56, 5.94, 16.18], [-4.52, 0.89, 17.59], [-1.87, 0.95, 17.63], [0.38, 3.79, 17.73], [-2.28, 6.4, 17.85], [-3.17, 2.59, 18.04], [-2.29, 4.4, 18.35], [-0.47, 6.15, 18.98], [-0.47, 0.76, 19.31], [-0.53, 4.16, 19.52], [-3.07, 6.87, 19.74], [-1.77, 2.37, 19.74], [-4.4, 2.48, 19.85], [-4.52, 4.68, 21.23], [-1.88, 4.76, 21.12], [-0.49, 0.31, 21.29], [-3.06, 3.03, 21.53], [-3.16, 6.44, 21.71], [-3.21, 1.14, 22.19], [-1.16, 2.73, 22.44], [-0.48, 4.63, 22.84], [-1.22, 0.79, 23.09], [-3.54, 3.97, 23.46], [-1.56, 6.3, 22.99], [-4.83, 6.22, 23.8], [-8.02, 4.17, 6.77], [-5.51, 4.26, 6.82], [-8.31, 7.14, 6.9], [-6.69, 2.58, 7.13], [-6.78, 5.89, 7.28], [-6.55, 0.48, 7.1], [-10.31, 2.27, 8.26], [-9.34, 4.07, 8.4], [-10.16, 0.23, 8.53], [-7.68, 2.7, 8.79], [-5.31, 5.78, 8.86], [-7.94, 5.69, 8.97], [-8.98, 0.66, 10.33], [-6.34, 0.75, 10.4], [-9.34, 3.63, 10.48], [-6.7, 6.22, 10.64], [-7.63, 2.38, 10.83], [-6.7, 4.19, 11.07], [-4.96, 5.94, 11.79], [-10.19, 0.52, 12.1], [-4.96, 3.95, 12.29], [-7.62, 6.56, 12.41], [-6.19, 2.16, 12.51], [-8.84, 2.22, 12.56], [-8.98, 4.41, 13.96], [-6.33, 4.47, 14.01], [-10.2, 0.07, 14.11], [-7.56, 2.68, 14.23], [-7.63, 6.11, 14.41], [-7.57, 0.68, 14.72], [-5.79, 2.43, 15.42], [-4.91, 4.24, 15.73], [-5.8, 0.43, 15.92], [-8.45, 3.04, 16.04], [-6.21, 5.88, 16.13], [-8.85, 5.94, 16.18], [-9.81, 0.89, 17.59], [-7.16, 0.95, 17.63], [-4.92, 3.79, 17.73], [-7.57, 6.4, 17.85], [-8.46, 2.59, 18.04], [-7.58, 4.4, 18.35], [-5.78, 6.14, 19.08], [-5.75, 0.73, 19.41], [-5.82, 4.11, 19.55], [-8.42, 6.81, 19.66], [-7.08, 2.28, 19.75], [-9.71, 2.46, 19.84], [-9.79, 4.68, 21.15], [-7.11, 4.28, 21.23], [-5.76, 0.31, 21.45], [-8.53, 2.9, 21.58], [-8.54, 6.31, 21.6], [-8.55, 0.96, 22.06], [-6.61, 2.5, 23.25], [-5.71, 4.43, 22.96], [-6.9, 0.47, 23.22], [-9.25, 3.6, 23.4], [-7.0, 5.95, 22.78], [-9.69, 6.36, 23.47], [-8.33, 3.54, 36.37], [-7.19, 0.9, 36.39], [-8.68, 1.8, 35.61], [-5.5, 0.45, 35.61], [-5.5, 2.43, 34.88], [-6.62, 5.08, 34.86], [-6.26, 0.31, 33.84], [-8.19, 2.43, 33.84], [-6.0, 5.78, 33.1], [-6.38, 2.18, 33.1], [-6.52, 4.05, 32.32], [-4.61, 1.9, 32.31], [-7.28, 1.91, 31.32], [-5.35, 6.48, 31.33], [-7.79, 0.16, 30.54], [-7.38, 3.77, 30.54], [-4.54, 0.82, 29.82], [-5.58, 3.52, 29.8], [-8.2, 3.5, 28.75], [-7.18, 0.82, 28.77], [-8.77, 1.76, 27.97], [-5.36, 0.61, 28.04], [-5.57, 2.47, 27.32], [-6.55, 5.24, 27.33], [-6.14, 0.43, 26.27], [-8.13, 2.44, 26.17], [-9.77, 3.25, 25.39], [-6.27, 2.33, 25.46], [-6.43, 4.21, 24.89], [-4.55, 1.79, 24.77], [-4.52, 5.95, 36.37], [-3.39, 3.32, 36.39], [-4.87, 4.21, 35.61], [-1.69, 2.87, 35.61], [-1.7, 4.84, 34.88], [-3.64, 0.26, 34.86], [-2.46, 2.72, 33.84], [-4.39, 4.85, 33.84], [-3.02, 0.96, 33.1], [-2.58, 4.6, 33.1], [-2.72, 6.46, 32.32], [-0.8, 4.32, 32.31], [-3.48, 4.32, 31.32], [-2.37, 1.66, 31.33], [-3.98, 2.57, 30.54], [-3.58, 6.19, 30.54], [-0.72, 3.22, 29.76], [-1.78, 5.91, 29.77], [-4.4, 5.95, 28.78], [-3.36, 3.22, 28.77], [-4.97, 4.21, 28.05], [-1.58, 2.93, 27.97], [-1.75, 4.81, 27.23], [-3.49, 0.4, 27.41], [-2.49, 2.65, 26.18], [-4.36, 4.84, 26.3], [-5.86, 5.92, 25.62], [-2.63, 4.52, 25.46], [-2.75, 6.37, 25.0], [-0.83, 4.2, 24.77], [-1.54, 1.13, 36.37], [0.41, 5.73, 36.39], [-1.07, 6.63, 35.61], [-8.48, 5.28, 35.61], [-9.3, 0.02, 34.88], [0.17, 2.67, 34.86], [-9.25, 5.13, 33.84], [-1.41, 0.02, 33.84], [-9.81, 3.37, 33.1], [-9.36, 7.01, 33.1], [-10.32, 1.63, 32.32], [-7.59, 6.73, 32.31], [0.33, 6.73, 31.32], [-9.15, 4.07, 31.33], [-0.18, 4.98, 30.54], [-0.59, 1.36, 30.54], [-7.53, 5.64, 29.78], [-9.39, 1.1, 29.77], [-1.4, 1.07, 28.76], [0.43, 5.57, 28.75], [-1.13, 6.56, 28.0], [-8.37, 5.36, 27.99], [-8.59, 7.25, 27.27], [0.23, 2.7, 27.21], [-9.13, 5.04, 26.16], [-0.55, 7.16, 26.19], [-3.14, 0.87, 25.53], [-9.26, 6.91, 25.44], [-10.41, 1.51, 24.65], [-7.4, 7.0, 24.91]], "largest_force_eV_per_A": 0.069}, "run_times": ["structure search with the learned potential PET-MAD and D3 (210 atoms): 659 s on 16 vCPUs (AMD EPYC).", "r²SCAN+rVV10 potentials and edges of a bulk crystal in our DFT code (12 atoms): 6 s on 16 vCPUs (AMD EPYC).", "HSE06 band edges of a bulk crystal in our DFT code (12 atoms): 9 s on 16 vCPUs (AMD EPYC).", "r²SCAN+rVV10 relaxation of a slab in our DFT code, 3 runs (90 to 210 atoms): 70 to 595 s each on 16 vCPUs (AMD EPYC).", "r²SCAN+rVV10 single point of a slab in our DFT code (210 atoms): 320 s on 60 vCPUs (AMD EPYC).", "r²SCAN+rVV10 single point of a slab in our DFT code, 2 runs (90 to 120 atoms): 124 to 288 s each on 16 vCPUs (AMD EPYC)."]}